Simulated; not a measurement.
{"material": "Pnma PtSi(100) on P2₁/c NdPO₄(001)", "family": "metals on semiconductors and insulators", "design": {"substrate": "NdPO4", "film": "PtSi", "fit": 1}, "method": "One abrupt interface between two stoichiometric slabs in vacuum, at 0 K, with the film strained to the substrate. Indices are on the axes of each space group's standard setting. Each crystal was relaxed beforehand in r²SCAN+rVV10 in VASP. The learned potential PET-MAD ranked its faces and endings, and with D3 chose the arrangement, and but for magnetic metals and some other magnets set the film's thinning and inner displacements and each slab's far face, which DFT holds as they are. r²SCAN+rVV10 in our DFT code (PAW, 480 eV, dipole correction) relaxed up to 6 Å on each side of the interface, and the same atoms of each slab alone, for up to three pairs of endings. The values are those of the pair with the highest work of separation less the cost of its two cuts, which is the potential's less what the bare slabs gain in DFT. Band edges are those of the unstrained bulk crystals in HSE06, plus any spin–orbit shift from r²SCAN in VASP, lined up by the atoms' potentials in each slab's middle, and followed to the interface along any field there.", "check_against_measurements": {"summary": "The barriers were compared with published measurements on 249 pairs, whatever face was measured and with a pair's two barriers related by its measured gap, and were 0.45 eV off for electrons and 0.53 for holes (root mean square), with the largest misses on wide gaps. Their differences between two substrates under one metal beat predicting none, though for electrons only narrowly without the gaps of over 5 eV, but those between two metals on one substrate didn't: they were 0.44 eV off against 0.38, though 70% of those measured at 0.2 eV or more had the right sign. The works were compared with those of 62 pairs, mostly from liquid drops on ceramics or glass and then raised by 28% (the median by which the solid metals' calculated surface energies exceed their liquids' measured surface tensions), and were 0.76 J/m² too high on average, most of all on nitrides, SiC and diamond, and their differences were worse than predicting none (1.04 against 0.54 J/m²). The dipole is unchecked. Where two metals' barriers were calculated to differ by 0.65 eV or more, the measured difference was typically a third of that, so a ranking of metals is the calculation's, and may not hold in real contacts. The 25 electron barriers that were calculated at 0.6 eV or less, with 1.5 eV or more for holes, were 0.5 eV too low on average. About a fifth of the library was added after this comparison: most of its magnets, ordered alloys and semimetals, every crystal of over 24 atoms, and those with Pr, Nd or a noble gas. Eleven electron barriers with those metals, seven of them Cr's, were then 0.77 eV off, or 0.43 without Cr on BN, which was 2.2 eV too low. Three more were stopped unfinished.", "properties": {"electron barrier": {"bar": "missed, with an error in a change of substrate of 0.63 eV, against a bar of 0.40 and 1.31 for predicting no change", "least_change_taken_as_resolved": "0.65 eV"}, "hole barrier": {"bar": "missed, with an error in a change of substrate of 0.80 eV, against a bar of 0.40 and 1.71 for predicting no change", "least_change_taken_as_resolved": "0.8 eV"}}, "failed": {"a barrier's change between two metals on one substrate": "an error of 0.44 eV, against a bar of 0.40 and 0.38 for predicting no change", "work of separation": "an error in a change of 1.04 J/m², against a bar of 0.45 and 0.54 for predicting no change"}}, "known_limit": "Against measurements of liquid metals on crystals with a gap, this method's works of separation did worse than predicting no change. They are those of ideal, clean faces, and can be many times the measured ones, above all on diamond, SiC and nitrides.", "warnings": ["The 4f electrons of Nd are held in the core, as for a trivalent atom, by pslibrary's PAW files with an added f projector that was set by agreement with VASP.", "In real NdPO₄, 4f levels can lie inside this gap, which may then be narrower by half an eV or more, and neither code has them.", "Nothing tests how far the two crystals would react in time, or whether this interface could be grown. Other faces, endings or oxygen contents can give very different values."], "substrate": {"formula": "NdPO4", "space_group": "P2_1/c", "lattice_lengths_A": [6.391, 6.945, 8.117], "face": "(001)", "cells_in_the_ending": 1, "outer_planes_before_relaxing": "O, O₂ at 0.6 Å, NdP at 1.2 Å, NdO₂ at 1.5 Å", "on_the_relaxed_bare_face": "each element's outermost atom lies at a depth of 0.0 Å for O, 1.0 Å for P and 1.3 Å for Nd", "hse06_gap_eV": 7.51, "r2scan_rvv10_gap_without_spin_orbit_coupling_eV": 6.37, "spin_orbit_coupling_included": true, "bare_ionisation_energy_eV": 8.69, "bare_electron_affinity_eV": 1.17}, "film": {"formula": "PtSi", "space_group": "Pnma", "lattice_lengths_A": [5.611, 3.606, 5.932], "face": "(100)", "cells_in_the_ending": 1, "outer_planes_before_relaxing": "Si, Pt₂ at 1.0 Å, Si at 2.0 Å, Si at 2.8 Å", "on_the_relaxed_bare_face": "each element's outermost atom lies at a depth of 0.0 Å for Si and 0.8 Å for Pt", "note": "The lattice lengths are the unstrained crystal's, and the bare levels the strained film's.", "bare_work_function_eV": 5.08}, "fit": "4 cells of PtSi(100) on 2 of NdPO₄(001), with [011] along [010], in 88.8 Å² and 224 atoms; the film is strained by +4.8% and −1.0% in the plane and −2.1% along its normal", "values": {"electron_barrier_eV": 3.19, "hole_barrier_eV": 4.33, "work_of_separation_J_per_m2": 0.88, "shortest_distance_across_A": 1.72, "interface_dipole_eV": 0.72}, "standard_errors": {}, "definitions": {"electron_barrier_eV": "The substrate's conduction edge less the Fermi level.", "hole_barrier_eV": "The Fermi level less the substrate's valence edge.", "work_of_separation_J_per_m2": "The energy to part the interface into two relaxed slabs, with the film still strained.", "shortest_distance_across_A": "The shortest distance between an atom of the substrate and one of the film.", "interface_dipole_eV": "How far joining raises the film's levels against the substrate's, from where a common vacuum level puts them."}, "search": ["the learned potential PET-MAD, with D3's dispersion, relaxed 32 placings, and has a work of separation of 0.93 J/m² for this one", "NdPO₄ ends, before relaxing and in one cell of its face, in O, O₂ at 0.6 Å, NdP at 1.2 Å, NdO₂ at 1.5 Å", "PtSi ends, before relaxing and in one cell of its face, in Si, Pt₂ at 1.0 Å, Si at 2.0 Å, Si at 2.8 Å", "the potential has no spin, and was given La in place of Nd"], "other_endings": [], "bonding": "shortest distance across 1.72 Å (Si–O, the film's atom first); contacts within 1.17 times their covalent radii and 0.7 Å of both atoms' shortest: Si–O 3.4 per nm² at 1.72–1.89 Å, Si–Nd 2.3 per nm² at 3.20–3.25 Å, Pt–Nd 5.6 per nm² at 3.25–3.88 Å", "structure": {"cell_A": [[0.0, 6.945, 0.0], [-12.781, 0.0, 0.0], [0.0, 0.0, 48.0]], "symbols": "O O O P Nd O O Nd P O O O O O O P Nd O O Nd P O O O O O O P Nd O O Nd P O O O O O O P Nd O O Nd P O O O O O O P Nd O O Nd P O O O O O O P Nd O O Nd P O O O O O O P Nd O O Nd P O O O O O O P Nd O O Nd P O O O O O O P Nd O O Nd P O O O O O O P Nd O O Nd P O O O O O O P Nd O O Nd P O O O O O O P Nd O O Nd P O O O Si Pt Pt Si Si Pt Pt Si Si Pt Pt Si Si Pt Pt Si Si Pt Pt Si Si Pt Pt Si Si Pt Pt Si Si Pt Pt Si Si Pt Pt Si Si Pt Pt Si Si Pt Pt Si Si Pt Pt Si Si Pt Pt Si Si Pt Pt Si Si Pt Pt Si Si Pt Pt Si Si Pt Pt Si Si Pt Pt Si Si Pt Pt Si Si Pt Pt Si", "substrate_atoms": 144, "positions_from_the_learned_potential_A": [[-2.52, 2.44, 7.18], [-4.6, 1.05, 7.86], [-2.64, 5.44, 7.85], [-3.64, 2.22, 8.18], [-0.52, 2.26, 8.53], [-0.69, 6.85, 8.63], [-4.65, 3.4, 8.36], [-4.78, 5.78, 8.93], [-1.69, 5.72, 8.98], [-2.86, 1.97, 9.51], [-0.75, 4.54, 9.37], [-2.53, 6.04, 10.24], [-5.11, 0.68, 10.6], [-0.55, 2.27, 11.14], [-5.07, 4.93, 11.22], [-6.07, 1.11, 11.71], [-2.92, 1.09, 11.8], [-3.19, 3.49, 12.07], [-0.68, 0.03, 12.11], [-0.97, 4.58, 12.2], [-4.19, 4.6, 12.42], [-5.19, 1.48, 12.89], [-3.34, 5.79, 12.93], [-5.17, 4.21, 13.54], [-1.14, 2.74, 13.87], [-2.98, 1.16, 14.48], [-1.12, 5.46, 14.52], [-2.12, 2.34, 14.99], [-5.36, 2.38, 15.14], [-5.59, 6.91, 15.33], [-3.13, 3.44, 15.35], [-3.35, 5.85, 15.54], [-0.21, 5.81, 15.69], [-1.2, 1.99, 16.16], [-5.74, 4.63, 16.2], [-1.18, 6.21, 16.81], [-3.55, 0.74, 17.14], [-5.38, 2.32, 17.74], [-3.53, 4.96, 17.79], [-4.53, 1.13, 18.26], [-1.38, 1.1, 18.4], [-1.6, 3.51, 18.6], [-5.54, 0.03, 18.62], [-5.76, 4.57, 18.81], [-2.61, 4.6, 18.96], [-3.61, 1.48, 19.43], [-1.76, 5.79, 19.47], [-3.59, 4.21, 20.07], [-5.96, 2.74, 20.41], [-1.4, 1.16, 21.01], [-5.94, 5.46, 21.06], [-0.53, 2.33, 21.54], [-3.77, 2.37, 21.71], [-4.05, 6.91, 21.94], [-1.51, 3.43, 21.95], [-1.85, 5.83, 22.14], [-5.06, 5.78, 22.28], [-6.01, 1.96, 22.7], [-4.19, 4.62, 22.78], [-6.09, 6.2, 23.33], [-2.11, 0.91, 23.87], [-3.9, 2.32, 24.85], [-1.91, 5.13, 24.54], [-3.1, 1.03, 25.03], [-6.31, 1.08, 25.02], [-0.03, 3.52, 25.18], [-4.09, 6.84, 25.19], [-4.27, 4.52, 26.0], [-1.06, 4.56, 25.65], [-2.17, 1.03, 26.31], [-0.08, 5.72, 26.23], [-1.97, 4.04, 26.72], [-8.91, 2.44, 7.18], [-10.99, 1.05, 7.86], [-9.04, 5.44, 7.85], [-10.03, 2.22, 8.18], [-6.91, 2.26, 8.53], [-7.08, 6.85, 8.63], [-11.04, 3.4, 8.36], [-11.17, 5.78, 8.93], [-8.08, 5.72, 8.98], [-9.25, 1.97, 9.51], [-7.14, 4.54, 9.37], [-8.93, 6.04, 10.24], [-11.5, 0.68, 10.6], [-6.94, 2.27, 11.14], [-11.46, 4.93, 11.22], [-12.46, 1.11, 11.71], [-9.31, 1.09, 11.8], [-9.58, 3.49, 12.07], [-7.08, 0.03, 12.11], [-7.36, 4.58, 12.2], [-10.58, 4.6, 12.42], [-11.58, 1.48, 12.89], [-9.73, 5.79, 12.93], [-11.56, 4.21, 13.54], [-7.53, 2.74, 13.87], [-9.37, 1.16, 14.48], [-7.51, 5.46, 14.52], [-8.51, 2.34, 14.99], [-11.75, 2.38, 15.14], [-11.98, 6.91, 15.33], [-9.52, 3.44, 15.35], [-9.74, 5.85, 15.54], [-6.6, 5.81, 15.69], [-7.59, 1.99, 16.16], [-12.13, 4.63, 16.2], [-7.57, 6.21, 16.81], [-9.94, 0.74, 17.14], [-11.77, 2.32, 17.74], [-9.92, 4.96, 17.79], [-10.92, 1.13, 18.26], [-7.77, 1.1, 18.4], [-7.99, 3.51, 18.6], [-11.93, 0.03, 18.62], [-12.15, 4.57, 18.81], [-9.0, 4.6, 18.96], [-10.0, 1.48, 19.43], [-8.15, 5.79, 19.47], [-9.98, 4.21, 20.07], [-12.35, 2.74, 20.41], [-7.79, 1.16, 21.01], [-12.33, 5.46, 21.06], [-6.92, 2.33, 21.53], [-10.14, 2.34, 21.72], [-10.46, 6.89, 21.88], [-7.91, 3.43, 21.92], [-8.21, 5.86, 22.04], [-11.46, 5.79, 22.26], [-12.42, 1.94, 22.72], [-10.62, 4.61, 22.8], [-12.43, 6.19, 23.39], [-8.58, 0.9, 23.64], [-10.36, 2.33, 24.63], [-8.39, 5.03, 24.34], [-9.42, 1.13, 24.93], [-12.63, 1.11, 25.06], [-6.43, 3.54, 25.03], [-10.44, 6.94, 25.19], [-10.6, 4.59, 25.4], [-7.39, 4.64, 25.43], [-8.46, 1.32, 26.07], [-6.57, 5.78, 26.0], [-8.43, 4.08, 26.49], [-1.61, 5.95, 40.82], [-0.66, 3.95, 39.99], [-3.69, 2.69, 39.91], [-2.68, 0.72, 39.07], [-2.52, 4.15, 38.32], [-0.13, 4.46, 37.2], [-3.63, 2.16, 37.12], [-1.39, 2.5, 36.26], [-1.5, 5.96, 35.44], [-0.6, 3.93, 34.47], [-3.36, 2.72, 34.43], [-2.47, 0.68, 33.45], [-2.5, 4.15, 32.68], [-0.27, 4.47, 31.78], [-3.77, 2.19, 31.74], [-1.46, 2.48, 30.59], [-1.33, 5.95, 29.79], [-0.31, 3.9, 29.0], [-3.55, 2.75, 28.98], [-2.37, 0.9, 28.06], [-11.2, 4.22, 40.82], [-10.25, 2.21, 39.99], [-0.49, 0.95, 39.91], [-12.27, 5.93, 39.07], [-12.11, 2.42, 38.32], [-9.71, 2.73, 37.2], [-0.43, 0.42, 37.12], [-10.98, 0.76, 36.26], [-11.08, 4.23, 35.44], [-10.19, 2.2, 34.47], [-0.17, 0.98, 34.43], [-12.06, 5.89, 33.45], [-12.13, 2.4, 32.65], [-9.89, 2.72, 31.78], [-0.62, 0.43, 31.64], [-11.03, 0.77, 30.62], [-10.95, 4.15, 29.88], [-9.87, 2.27, 28.98], [-0.09, 0.99, 28.83], [-12.2, 5.87, 27.98], [-8.0, 2.48, 40.82], [-7.05, 0.48, 39.99], [-10.08, 6.16, 39.91], [-9.07, 4.19, 39.07], [-8.91, 0.68, 38.32], [-6.52, 0.99, 37.2], [-10.02, 5.63, 37.12], [-7.78, 5.97, 36.26], [-7.89, 2.49, 35.44], [-6.99, 0.46, 34.47], [-9.75, 6.19, 34.43], [-8.86, 4.16, 33.45], [-8.92, 0.66, 32.64], [-6.66, 0.99, 31.78], [-10.21, 5.65, 31.67], [-7.9, 5.91, 30.55], [-7.66, 2.4, 29.83], [-6.72, 0.37, 29.0], [-9.9, 6.06, 28.82], [-8.58, 4.21, 28.2], [-4.81, 0.74, 40.82], [-3.86, 5.69, 39.99], [-6.89, 4.43, 39.91], [-5.88, 2.45, 39.07], [-5.72, 5.89, 38.32], [-3.32, 6.2, 37.2], [-6.82, 3.9, 37.12], [-4.59, 4.23, 36.26], [-4.69, 0.75, 35.44], [-3.8, 5.67, 34.47], [-6.56, 4.45, 34.43], [-5.67, 2.42, 33.45], [-5.73, 5.87, 32.66], [-3.45, 6.21, 31.78], [-7.04, 3.91, 31.69], [-4.61, 4.29, 30.73], [-4.59, 0.76, 29.93], [-3.55, 5.84, 28.97], [-6.3, 4.31, 28.96], [-5.65, 2.25, 27.94]], "relaxed_positions_A": [[-2.52, 2.44, 7.18], [-4.6, 1.05, 7.86], [-2.64, 5.44, 7.85], [-3.64, 2.22, 8.18], [-0.52, 2.26, 8.53], [-0.69, 6.85, 8.63], [-4.65, 3.4, 8.36], [-4.78, 5.78, 8.93], [-1.69, 5.72, 8.98], [-2.86, 1.97, 9.51], [-0.75, 4.54, 9.37], [-2.53, 6.04, 10.24], [-5.11, 0.68, 10.6], [-0.55, 2.27, 11.14], [-5.07, 4.93, 11.22], [-6.07, 1.11, 11.71], [-2.92, 1.09, 11.8], [-3.19, 3.49, 12.07], [-0.68, 0.03, 12.11], [-0.97, 4.58, 12.2], [-4.19, 4.6, 12.42], [-5.19, 1.48, 12.89], [-3.34, 5.79, 12.93], [-5.17, 4.21, 13.54], [-1.14, 2.74, 13.87], [-2.98, 1.16, 14.48], [-1.12, 5.46, 14.52], [-2.12, 2.34, 14.99], [-5.36, 2.38, 15.14], [-5.59, 6.91, 15.33], [-3.13, 3.44, 15.35], [-3.35, 5.85, 15.54], [-0.21, 5.81, 15.69], [-1.2, 1.99, 16.16], [-5.74, 4.63, 16.2], [-1.18, 6.21, 16.81], [-3.55, 0.74, 17.14], [-5.38, 2.32, 17.74], [-3.53, 4.96, 17.79], [-4.53, 1.13, 18.26], [-1.38, 1.1, 18.4], [-1.6, 3.51, 18.6], [-5.54, 0.03, 18.62], [-5.76, 4.57, 18.81], [-2.61, 4.6, 18.96], [-3.61, 1.48, 19.43], [-1.76, 5.79, 19.47], [-3.59, 4.21, 20.07], [-5.96, 2.74, 20.41], [-1.4, 1.16, 21.01], [-5.94, 5.46, 21.06], [-0.54, 2.34, 21.54], [-3.79, 2.39, 21.67], [-4.01, 6.92, 21.9], [-1.55, 3.44, 21.92], [-1.82, 5.85, 22.15], [-5.03, 5.81, 22.25], [-6.0, 2.0, 22.7], [-4.15, 4.63, 22.73], [-6.06, 6.25, 23.29], [-2.08, 0.88, 23.8], [-3.89, 2.3, 24.79], [-1.83, 5.11, 24.43], [-3.07, 1.02, 24.96], [-6.28, 1.09, 24.95], [0.03, 3.48, 25.14], [-4.07, 6.82, 25.15], [-4.24, 4.53, 26.02], [-1.01, 4.54, 25.58], [-2.1, 1.03, 26.21], [0.01, 5.7, 26.14], [-1.96, 4.06, 26.63], [-8.91, 2.44, 7.18], [-10.99, 1.05, 7.86], [-9.04, 5.44, 7.85], [-10.03, 2.22, 8.18], [-6.91, 2.26, 8.53], [-7.08, 6.85, 8.63], [-11.04, 3.4, 8.36], [-11.17, 5.78, 8.93], [-8.08, 5.72, 8.98], [-9.25, 1.97, 9.51], [-7.14, 4.54, 9.37], [-8.93, 6.04, 10.24], [-11.5, 0.68, 10.6], [-6.94, 2.27, 11.14], [-11.46, 4.93, 11.22], [-12.46, 1.11, 11.71], [-9.31, 1.09, 11.8], [-9.58, 3.49, 12.07], [-7.08, 0.03, 12.11], [-7.36, 4.58, 12.2], [-10.58, 4.6, 12.42], [-11.58, 1.48, 12.89], [-9.73, 5.79, 12.93], [-11.56, 4.21, 13.54], [-7.53, 2.74, 13.87], [-9.37, 1.16, 14.48], [-7.51, 5.46, 14.52], [-8.51, 2.34, 14.99], [-11.75, 2.38, 15.14], [-11.98, 6.91, 15.33], [-9.52, 3.44, 15.35], [-9.74, 5.85, 15.54], [-6.6, 5.81, 15.69], [-7.59, 1.99, 16.16], [-12.13, 4.63, 16.2], [-7.57, 6.21, 16.81], [-9.94, 0.74, 17.14], [-11.77, 2.32, 17.74], [-9.92, 4.96, 17.79], [-10.92, 1.13, 18.26], [-7.77, 1.1, 18.4], [-7.99, 3.51, 18.6], [-11.93, 0.03, 18.62], [-12.15, 4.57, 18.81], [-9.0, 4.6, 18.96], [-10.0, 1.48, 19.43], [-8.15, 5.79, 19.47], [-9.98, 4.21, 20.07], [-12.35, 2.74, 20.41], [-7.79, 1.16, 21.01], [-12.33, 5.46, 21.06], [-6.93, 2.35, 21.53], [-10.15, 2.35, 21.68], [-10.41, 6.9, 21.84], [-7.95, 3.44, 21.88], [-8.15, 5.88, 22.03], [-11.43, 5.82, 22.22], [-12.4, 1.97, 22.71], [-10.59, 4.62, 22.76], [-12.4, 6.23, 23.35], [-8.54, 0.89, 23.58], [-10.33, 2.33, 24.55], [-8.36, 5.0, 24.24], [-9.38, 1.12, 24.86], [-12.6, 1.1, 24.97], [-6.4, 3.54, 25.02], [-10.41, 6.94, 25.11], [-10.57, 4.6, 25.25], [-7.37, 4.65, 25.36], [-8.41, 1.33, 25.98], [-6.57, 5.81, 25.91], [-8.47, 4.12, 26.39], [-1.63, 5.95, 40.79], [-0.68, 3.95, 39.96], [-3.71, 2.69, 39.88], [-2.7, 0.72, 39.04], [-2.54, 4.15, 38.28], [-0.14, 4.47, 37.16], [-3.65, 2.16, 37.09], [-1.41, 2.5, 36.22], [-1.51, 5.97, 35.41], [-0.62, 3.93, 34.44], [-3.38, 2.72, 34.4], [-2.49, 0.69, 33.42], [-2.56, 4.14, 32.61], [-0.32, 4.47, 31.78], [-3.84, 2.17, 31.7], [-1.51, 2.45, 30.5], [-1.35, 5.92, 29.76], [-0.29, 3.93, 29.02], [-3.49, 2.7, 28.88], [-2.38, 0.83, 27.96], [-11.22, 4.22, 40.79], [-10.27, 2.22, 39.96], [-0.51, 0.96, 39.88], [-12.29, 5.93, 39.04], [-12.13, 2.42, 38.28], [-9.73, 2.73, 37.16], [-0.45, 0.43, 37.09], [-11.0, 0.76, 36.22], [-11.1, 4.23, 35.41], [-10.21, 2.2, 34.44], [-0.19, 0.98, 34.4], [-12.08, 5.9, 33.42], [-12.17, 2.4, 32.58], [-9.93, 2.74, 31.78], [-0.66, 0.43, 31.62], [-11.06, 0.76, 30.56], [-10.93, 4.18, 29.83], [-9.87, 2.31, 28.99], [-0.13, 0.95, 28.79], [-12.15, 5.86, 27.91], [-8.02, 2.48, 40.79], [-7.07, 0.48, 39.96], [-10.1, 6.16, 39.88], [-9.09, 4.19, 39.04], [-8.93, 0.68, 38.28], [-6.54, 0.99, 37.16], [-10.04, 5.64, 37.09], [-7.8, 5.97, 36.22], [-7.91, 2.49, 35.41], [-7.01, 0.46, 34.44], [-9.77, 6.19, 34.4], [-8.88, 4.16, 33.42], [-8.97, 0.67, 32.58], [-6.71, 1.01, 31.77], [-10.25, 5.66, 31.64], [-7.9, 5.91, 30.5], [-7.64, 2.41, 29.76], [-6.72, 0.38, 28.97], [-9.85, 6.06, 28.76], [-8.57, 4.2, 28.11], [-4.83, 0.75, 40.79], [-3.88, 5.69, 39.96], [-6.9, 4.43, 39.88], [-5.9, 2.46, 39.04], [-5.74, 5.89, 38.28], [-3.34, 6.2, 37.16], [-6.84, 3.9, 37.09], [-4.61, 4.24, 36.22], [-4.71, 0.76, 35.41], [-3.82, 5.67, 34.44], [-6.58, 4.45, 34.4], [-5.69, 2.42, 33.42], [-5.77, 5.88, 32.59], [-3.49, 6.21, 31.75], [-7.09, 3.92, 31.66], [-4.6, 4.26, 30.65], [-4.58, 0.75, 29.85], [-3.57, 5.81, 28.92], [-6.31, 4.31, 28.88], [-5.63, 2.25, 27.86]], "largest_force_eV_per_A": 0.064}, "run_times": ["structure search with the learned potential PET-MAD and D3 (224 atoms): 520 s on 16 vCPUs (Intel Xeon).", "r²SCAN+rVV10 potentials and edges of a bulk crystal in our DFT code (24 atoms): 10 s on 16 vCPUs (AMD EPYC).", "HSE06 band edges of a bulk crystal in our DFT code (24 atoms): 28 s on 60 vCPUs (AMD EPYC).", "r²SCAN+rVV10 relaxation of a slab in our DFT code, 3 runs (80 to 224 atoms): 142 to 685 s each on 16 vCPUs (Intel Xeon).", "r²SCAN+rVV10 single point of a slab in our DFT code (224 atoms): 518 s on 60 vCPUs (Intel Xeon).", "r²SCAN+rVV10 single point of a slab in our DFT code, 2 runs (80 to 144 atoms): 129 to 237 s each on 16 vCPUs (AMD EPYC, Intel Xeon)."]}